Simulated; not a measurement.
{"series": "Single impacts of Cl at 5 eV on Si(100)-(2×1), with one Cl on each dimer atom, along the normal", "what_changes": "the aim", "about": "These values are gathered from the members' own records, and the series may have further members that aren't given here. A pair of members is compared in the methods that have both. The methods disagree on it if two put it in opposite orders, each by more than any stated margin, and it's otherwise too close to tell if one is within that margin. Signs are counted likewise. A percentage is null where the mean size is within the margin. Agreement between methods doesn't show that they're right.", "quantities": [{"quantity": "the share of its energy that the projectile takes away, in %", "methods_and_checks": ["Each value is from one trajectory of a neutral atom into a slab at rest, by Born–Oppenheimer dynamics in VASP in the functional that is named. It hasn't been checked against measurements. The periodic cells are small, which can change what leaves and the damage. Such cells were tested against much larger ones with Ar, on a learned potential. Where either cell lost an atom off its top, both lost as many in about 70%. The counts of broken bonds differed by 28% of their mean. Bonds are judged by distance."], "members": [{"member": "a point 0.1 Å from the highest Si atom", "note": "In r²SCAN: The Cl stays, and once relaxed lies 2.2 Å above the host's top, bonded to 1 Si (2.08 Å). Nothing leaves within 345 fs. Once relaxed, atoms of the slab that have moved by over 1 Å: 1 Cl (it began 1.9 Å above the host's top). The furthest move is 1.09 Å. Bonds between its remaining atoms that are broken: 1 Si–Si. New ones: none.", "r²SCAN": 0.0}, {"member": "point 1 of an evenly scattered sequence", "note": "In r²SCAN: The Cl stays, and once relaxed lies 0.9 Å above the host's top, bonded to 1 Si (2.13 Å). Nothing leaves within 312 fs. Once relaxed, atoms of the slab that have moved by over 1 Å: none. The furthest move is 0.69 Å. Bonds between its remaining atoms that are broken: 1 Si–Si. New ones: none.", "r²SCAN": 0.0}]}, {"quantity": "the projectile's greatest depth beneath the host's highest atom, in Å", "methods_and_checks": ["Each value is from one trajectory of a neutral atom into a slab at rest, by Born–Oppenheimer dynamics in VASP in the functional that is named. It hasn't been checked against measurements."], "members": [{"member": "a point 0.1 Å from the highest Si atom", "r²SCAN": -1.48}, {"member": "point 1 of an evenly scattered sequence", "r²SCAN": 1.48}]}, {"quantity": "the greatest kinetic energy of any of the slab's atoms, in eV", "methods_and_checks": ["Each value is from one trajectory of a neutral atom into a slab at rest, by Born–Oppenheimer dynamics in VASP in the functional that is named. It hasn't been checked against measurements."], "members": [{"member": "a point 0.1 Å from the highest Si atom", "r²SCAN": 3.24}, {"member": "point 1 of an evenly scattered sequence", "r²SCAN": 0.77}]}, {"quantity": "the potential energy at the step with the greatest force on the projectile, in eV", "methods_and_checks": ["Single points in VASP on structures from one r²SCAN trajectory for each member, counted from the slab at rest and the projectile far away. All the methods share those structures, and what an impact leaves is partly chance, so their agreement doesn't make a jump between members a trend. No such energy has been checked against a measurement."], "members": [{"member": "a point 0.1 Å from the highest Si atom", "r²SCAN": 2.29, "r²SCAN+rVV10": 2.18, "PBEsol": 1.65, "RPBE": 2.4}, {"member": "point 1 of an evenly scattered sequence", "r²SCAN": 2.38, "r²SCAN+rVV10": 2.16, "PBEsol": 1.53, "RPBE": 2.92}], "agreement": {"margin": 0.2, "all methods": {"on_each_member's_sign": {"agree": 2, "disagree": 0}, "on_each_pair's_order": {"agree": 0, "disagree": 0, "too_close_to_tell": 1}}, "r²SCAN+rVV10 against r²SCAN": {"on_each_member's_sign": {"agree": 2, "disagree": 0}, "on_each_pair's_order": {"agree": 0, "disagree": 0, "too_close_to_tell": 1}, "mean_difference": -0.165, "mean_absolute_difference_as_percent_of_the_mean_size": 7.1, "mean_absolute_difference_in_changes_between_members_as_percent_of_their_mean_size": null}, "PBEsol against r²SCAN": {"on_each_member's_sign": {"agree": 2, "disagree": 0}, "on_each_pair's_order": {"agree": 0, "disagree": 0, "too_close_to_tell": 1}, "mean_difference": -0.745, "mean_absolute_difference_as_percent_of_the_mean_size": 31.9, "mean_absolute_difference_in_changes_between_members_as_percent_of_their_mean_size": null}, "RPBE against r²SCAN": {"on_each_member's_sign": {"agree": 2, "disagree": 0}, "on_each_pair's_order": {"agree": 0, "disagree": 0, "too_close_to_tell": 1}, "mean_difference": 0.325, "mean_absolute_difference_as_percent_of_the_mean_size": 13.9, "mean_absolute_difference_in_changes_between_members_as_percent_of_their_mean_size": null}}}, {"quantity": "the lasting energy of the relaxed slab and of all that left it, in eV", "methods_and_checks": ["Single points in VASP on structures from one r²SCAN trajectory for each member, counted from the slab at rest and the projectile far away. All the methods share those structures, and what an impact leaves is partly chance, so their agreement doesn't make a jump between members a trend. No such energy has been checked against a measurement. The periodic cells are small, which can change what leaves and the damage. Such cells were tested against much larger ones with Ar, on a learned potential. Where either cell lost an atom off its top, both lost as many in about 70%. The counts of broken bonds differed by 28% of their mean. Bonds are judged by distance."], "members": [{"member": "a point 0.1 Å from the highest Si atom", "note": "One k-point couples the damage to its periodic images, so each method's value includes +0.11 eV, by which a shifted 2×2 mesh changes r²SCAN's on the same structures.", "r²SCAN": -1.21, "r²SCAN+rVV10": -1.41, "PBEsol": -1.58, "RPBE": -0.57}, {"member": "point 1 of an evenly scattered sequence", "note": "One k-point couples the damage to its periodic images, so each method's value includes +0.12 eV, by which a shifted 2×2 mesh changes r²SCAN's on the same structures.", "r²SCAN": -1.34, "r²SCAN+rVV10": -1.55, "PBEsol": -1.74, "RPBE": -0.7}], "agreement": {"margin": 0.3, "all methods": {"on_each_member's_sign": {"agree": 2, "disagree": 0}, "on_each_pair's_order": {"agree": 0, "disagree": 0, "too_close_to_tell": 1}}, "r²SCAN+rVV10 against r²SCAN": {"on_each_member's_sign": {"agree": 2, "disagree": 0}, "on_each_pair's_order": {"agree": 0, "disagree": 0, "too_close_to_tell": 1}, "mean_difference": -0.205, "mean_absolute_difference_as_percent_of_the_mean_size": 16.1, "mean_absolute_difference_in_changes_between_members_as_percent_of_their_mean_size": null}, "PBEsol against r²SCAN": {"on_each_member's_sign": {"agree": 2, "disagree": 0}, "on_each_pair's_order": {"agree": 0, "disagree": 0, "too_close_to_tell": 1}, "mean_difference": -0.385, "mean_absolute_difference_as_percent_of_the_mean_size": 30.2, "mean_absolute_difference_in_changes_between_members_as_percent_of_their_mean_size": null}, "RPBE against r²SCAN": {"on_each_member's_sign": {"agree": 2, "disagree": 0}, "on_each_pair's_order": {"agree": 0, "disagree": 0, "too_close_to_tell": 1}, "mean_difference": 0.64, "mean_absolute_difference_as_percent_of_the_mean_size": 50.2, "mean_absolute_difference_in_changes_between_members_as_percent_of_their_mean_size": null}}}]}